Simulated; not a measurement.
{"formula": "BaAlNbO5", "space_group": "C2/c", "property": "Bader charges", "method": {"name": "r²SCAN, with Bader's analysis of the density", "program": "our DFT code", "known_error": "In our tests on over 100 crystals, our DFT code's and VASP's mean charges of an element differed by 0.01 e in the median, and by about 0.3 e at most, in perchlorates, where our DFT code's match a calculation with all the electrons."}, "notes": ["Sites are numbered by element in the order of the structure's list, and are given only where an element's atoms differ by 0.05 e or more.", "A Bader charge is not an oxidation state: in a salt it's usually smaller, and in an alloy it also counts how the atoms share the space.", "Our own script averages the atoms' charges, and gives any maximum of the density on a bond between two like atoms of a non-metal or metalloid to those atoms.", "The remaining notes are on the crystal's structure and ground state.", "In a wide-gap oxide of Ti, V, Nb, Ta, Mo or W, the gap in r²SCAN is typically 0 to 15% below the measured edge of absorption, by our tests."], "structure": {"cell": {"a": 7.042, "b": 9.358, "c": 7.524, "beta": 114.39}, "sites": [["Ba", "4e", 0, 0.3321, 0.25], ["Al", "4e", 0, 0.6898, 0.25], ["Nb", "4a", 0, 0, 0], ["O", "4e", 0, 0.0556, 0.25], ["O", "8f", 0.0856, 0.1989, 0.605], ["O", "8f", 0.204, 0.4281, 0.8987]], "relaxed_in": "r²SCAN", "starting_structure": "a guess, made by putting other elements into a known structure and scaling its cell"}, "values": {"mean_charges_e": {"Ba": 1.61, "Al": 2.56, "Nb": 2.92, "O": -1.42}, "charges_of_unlike_sites_e": {"O1": -1.24, "O2": -1.47, "O3": -1.46}, "mean_basin_volumes_Å3": {"Ba": 23.2, "Al": 3.7, "Nb": 8.9, "O": 15.4}}, "ground_state": {"method": "r²SCAN", "program": "our DFT code", "energy_above_hull_meV_per_atom": 56, "magnetic_order": "none"}, "run_times": {"this_property": ["Our DFT code, r²SCAN single point with Bader charges (16 atoms, 180 k-points): 12 s on 16 vCPUs (AMD EPYC)."]}}